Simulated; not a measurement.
{"formula": "RbAgCmTe3", "space_group": "Cmcm", "property": "Bader charges", "method": {"name": "r²SCAN+rVV10, with Bader's analysis of the density", "program": "our DFT code", "known_error": "In our tests on over 100 crystals, our DFT code's and VASP's mean charges of an element differed by 0.01 e in the median, and by about 0.3 e at most, in perchlorates, where our DFT code's match a calculation with all the electrons."}, "notes": ["Sites are numbered by element in the order of the structure's list, and are given only where an element's atoms differ by 0.05 e or more.", "A Bader charge is not an oxidation state: in a salt it's usually smaller, and in an alloy it also counts how the atoms share the space.", "Our own script averages the atoms' charges, and gives any maximum of the density on a bond between two like atoms of a non-metal or metalloid to those atoms.", "Electrons between the atoms, as in an electride, count as an atom's unless the density has a maximum there.", "The values leave out spin–orbit coupling.", "The remaining notes are on the crystal's structure and ground state.", "Nearly all the compounds of Cm from which the hull is built are copies of like elements' compounds, so a missing competing phase is likelier than usual."], "caution": "The crystal's structure or ground state is in some doubt; see the notes after the results.", "structure": {"cell": {"a": 4.406, "b": 15.754, "c": 11.682}, "sites": [["Rb", "4c", 0, 0.2509, 0.25], ["Ag", "4c", 0, 0.5439, 0.25], ["Cm", "4a", 0, 0, 0], ["Te", "4c", 0, 0.9343, 0.25], ["Te", "8f", 0, 0.3649, 0.5475]], "relaxed_in": "r²SCAN+rVV10", "starting_structure": "a guess, made by putting other elements into a known structure and scaling its cell"}, "values": {"mean_charges_e": {"Rb": 0.79, "Ag": 0.02, "Cm": 1.6, "Te": -0.8}, "charges_of_unlike_sites_e": {"Te1": -0.73, "Te2": -0.84}, "mean_basin_volumes_Å3": {"Rb": 28.3, "Ag": 22.8, "Cm": 21.5, "Te": 43.4}}, "ground_state": {"method": "r²SCAN+rVV10", "program": "our DFT code", "energy_above_hull_meV_per_atom": 58, "magnetic_order": "antiferromagnetic", "kind_of_order_is_decided_in_this_method": false}, "notes_on_the_results": {"notes": ["The remaining notes are on the crystal's structure and ground state.", "The magnetic order is undecided, since the lowest states are too close to rank with confidence.", "r²SCAN+rVV10 can choose the wrong magnetic order in a metal."]}, "run_times": {"this_property": ["Our DFT code, r²SCAN+rVV10 single point with Bader charges (24 atoms, 192 k-points, spin-polarised): 6.7 min on 16 vCPUs (Intel Xeon)."]}}